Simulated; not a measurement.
{"material": "P6₃/mmc C(0001) on R-3m CuRhO₂(01-12)", "family": "metals on semiconductors and insulators", "design": {"substrate": "CuRhO2", "film": "C P6_3/mmc", "fit": 1}, "method": "One abrupt interface between two stoichiometric slabs in vacuum, at 0 K, with the film strained to the substrate. Indices are on the axes of each space group's standard setting. Each crystal was relaxed beforehand in r²SCAN+rVV10 in VASP. The learned potential PET-MAD ranked its faces and endings, and with D3 chose the arrangement, and but for magnetic metals and some other magnets set the film's thinning and inner displacements and each slab's far face, which DFT holds as they are. r²SCAN+rVV10 in our DFT code (PAW, 480 eV, dipole correction) relaxed up to 6 Å on each side of the interface, and the same atoms of each slab alone, for up to three pairs of endings. The values are those of the pair with the highest work of separation less the cost of its two cuts, which is the potential's less what the bare slabs gain in DFT. Band edges are those of the unstrained bulk crystals in HSE06, plus any spin–orbit shift from r²SCAN in VASP, lined up by the atoms' potentials in each slab's middle, and followed to the interface along any field there.", "check_against_measurements": {"summary": "The barriers were compared with published measurements on 249 pairs, whatever face was measured and with a pair's two barriers related by its measured gap, and were 0.45 eV off for electrons and 0.53 for holes (root mean square), with the largest misses on wide gaps. Their differences between two substrates under one metal beat predicting none, though for electrons only narrowly without the gaps of over 5 eV, but those between two metals on one substrate didn't: they were 0.44 eV off against 0.38, though 70% of those measured at 0.2 eV or more had the right sign. The works were compared with those of 62 pairs, mostly from liquid drops on ceramics or glass and then raised by 28% (the median by which the solid metals' calculated surface energies exceed their liquids' measured surface tensions), and were 0.76 J/m² too high on average, most of all on nitrides, SiC and diamond, and their differences were worse than predicting none (1.04 against 0.54 J/m²). The dipole is unchecked. Where two metals' barriers were calculated to differ by 0.65 eV or more, the measured difference was typically a third of that, so a ranking of metals is the calculation's, and may not hold in real contacts. The 25 electron barriers that were calculated at 0.6 eV or less, with 1.5 eV or more for holes, were 0.5 eV too low on average. About a fifth of the library was added after this comparison: most of its magnets, ordered alloys and semimetals, every crystal of over 24 atoms, and those with Pr, Nd or a noble gas. Eleven electron barriers with those metals, seven of them Cr's, were then 0.77 eV off, or 0.43 without Cr on BN, which was 2.2 eV too low. Three more were stopped unfinished.", "properties": {"electron barrier": {"bar": "missed, with an error in a change of substrate of 0.63 eV, against a bar of 0.40 and 1.31 for predicting no change", "least_change_taken_as_resolved": "0.65 eV"}, "hole barrier": {"bar": "missed, with an error in a change of substrate of 0.80 eV, against a bar of 0.40 and 1.71 for predicting no change", "least_change_taken_as_resolved": "0.8 eV"}}, "failed": {"a barrier's change between two metals on one substrate": "an error of 0.44 eV, against a bar of 0.40 and 0.38 for predicting no change", "work of separation": "an error in a change of 1.04 J/m², against a bar of 0.45 and 0.54 for predicting no change"}}, "known_limit": "Against measurements of liquid metals on crystals with a gap, this method's works of separation did worse than predicting no change. They are those of ideal, clean faces, and can be many times the measured ones, above all on diamond, SiC and nitrides. Our DFT code often warns that a k-mesh, which is shifted off Γ, lacks the crystal's symmetry. For 107 bulk crystals with that warning, the HSE06 gaps were within 0.1 eV of VASP's. Its effect on the slabs is untested.", "warnings": ["Nothing tests how far the two crystals would react in time, or whether this interface could be grown. Other faces, endings or oxygen contents can give very different values."], "caution": "Some of these results are doubtful; see the notes after them.", "substrate": {"formula": "CuRhO2", "space_group": "R-3m", "lattice_lengths_A": [3.072, 3.072, 17.074], "face": "(01-12)", "cells_in_the_ending": 1, "outer_planes_before_relaxing": "O, CuRh at 0.5 Å, O at 1.1 Å, O at 2.5 Å", "on_the_relaxed_bare_face": "each element's outermost atom lies at a depth of 0.0 Å for O, 0.5 Å for Rh and 0.6 Å for Cu", "hse06_gap_eV": 2.29, "r2scan_rvv10_gap_without_spin_orbit_coupling_eV": 1.0, "spin_orbit_coupling_included": true, "bare_ionisation_energy_eV": 5.81, "bare_electron_affinity_eV": 3.52}, "film": {"formula": "C", "space_group": "P6_3/mmc", "lattice_lengths_A": [2.456, 2.456, 6.64], "face": "(0001)", "cells_in_the_ending": 1, "outer_planes_before_relaxing": "C₂, C₂ at 3.3 Å", "note": "The lattice lengths are the unstrained crystal's, and the bare levels the strained film's.", "bare_work_function_eV": 3.99}, "fit": "15 cells of C(0001) on 4 of CuRhO₂(01-12), with [25-70] along [4-1-3-1], in 73.3 Å² and 264 atoms; the film is strained by −2.9% and −3.7% in the plane and −1.1% along its normal", "values": {"electron_barrier_eV": 1.17, "hole_barrier_eV": 1.12, "work_of_separation_J_per_m2": 0.53, "shortest_distance_across_A": 2.66, "interface_dipole_eV": -0.7}, "standard_errors": {"electron_barrier_eV": 0.13, "hole_barrier_eV": 0.13, "interface_dipole_eV": 0.13}, "definitions": {"electron_barrier_eV": "The substrate's conduction edge less the Fermi level.", "hole_barrier_eV": "The Fermi level less the substrate's valence edge.", "work_of_separation_J_per_m2": "The energy to part the interface into two relaxed slabs, with the film still strained.", "shortest_distance_across_A": "The shortest distance between an atom of the substrate and one of the film.", "interface_dipole_eV": "How far joining raises the film's levels against the substrate's, from where a common vacuum level puts them.", "standard_errors": "Rough allowances for tied endings, a field in a slab, charge in r²SCAN's bands or a semimetal's gap on the k-mesh. They aren't statistical, and leave out the method's own error."}, "search": ["the learned potential PET-MAD, with D3's dispersion, relaxed 32 placings, and has a work of separation of 0.41 J/m² for this one", "CuRhO₂ ends, before relaxing and in one cell of its face, in O, CuRh at 0.5 Å, O at 1.1 Å, O at 2.5 Å", "C ends, before relaxing and in one cell of its face, in C₂, C₂ at 3.3 Å"], "other_endings": [], "bonding": "shortest distance across 2.66 Å (C–O, the film's atom first); contacts within 1.17 times their covalent radii and 0.7 Å of both atoms' shortest: none", "structure": {"cell_A": [[6.144, 5.961, 0.0], [-6.144, 5.961, 0.0], [0.0, 0.0, 48.0]], "symbols": "O Cu Rh O O Cu Rh O O Cu Rh O O Cu Rh O O Cu Rh O O Cu Rh O O Cu Rh O O Cu Rh O O Cu Rh O O Cu Rh O O Cu Rh O O Cu Rh O O Cu Rh O O Cu Rh O O Cu Rh O O Cu Rh O O Cu Rh O O Cu Rh O O Cu Rh O O Cu Rh O O Cu Rh O O Cu Rh O O Cu Rh O O Cu Rh O O Cu Rh O O Cu Rh O O Cu Rh O O Cu Rh O O Cu Rh O O Cu Rh O O Cu Rh O O Cu Rh O O Cu Rh O O Cu Rh O O Cu Rh O O Cu Rh O C C C C C C C C C C C C C C C C C C C C C C C C C C C C C C C C C C C C C C C C C C C C C C C C C C C C C C C C C C C C C C C C C C C C C C C C C C C C C C C C C C C C C C C C C C C C C C C C C C C C C C C C C C C C C C C C C C C C C C C C", "substrate_atoms": 144, "positions_from_the_learned_potential_A": [[-3.08, 7.3, 6.85], [3.07, 5.63, 7.51], [-1.54, 8.48, 7.32], [3.07, 3.83, 7.84], [-1.54, 8.12, 9.29], [-1.53, 6.34, 9.75], [3.07, 3.39, 9.84], [4.61, 4.62, 10.39], [-3.07, 8.92, 11.85], [-3.07, 7.17, 12.39], [-1.54, 10.15, 12.39], [3.07, 5.43, 12.94], [-1.54, 9.71, 14.39], [-1.54, 7.97, 14.93], [3.07, 4.98, 14.93], [-1.54, 6.22, 15.48], [3.07, 4.54, 16.93], [-3.07, 8.76, 17.47], [4.61, 5.78, 17.47], [-3.07, 7.01, 18.02], [4.61, 5.33, 19.47], [-1.54, 9.55, 20.01], [-3.07, 6.57, 20.01], [-1.54, 7.8, 20.56], [-0.0, 6.12, 22.01], [3.07, 4.38, 22.55], [-1.54, 7.36, 22.55], [-3.07, 8.59, 23.1], [-1.54, 6.94, 24.56], [4.61, 5.2, 25.18], [-3.07, 8.17, 25.1], [-1.54, 9.39, 25.67], [-0.0, 7.71, 27.09], [-3.09, 5.92, 27.36], [-1.54, 8.99, 27.63], [3.07, 4.25, 28.0], [-0.0, 1.34, 6.85], [-0.0, 5.63, 7.51], [1.53, 2.52, 7.32], [-0.0, 3.83, 7.84], [1.54, 2.16, 9.29], [-4.61, 6.34, 9.75], [-0.0, 3.39, 9.84], [1.54, 4.62, 10.39], [0.0, 2.96, 11.85], [0.0, 1.21, 12.39], [1.54, 4.19, 12.39], [0.0, 5.43, 12.94], [1.54, 3.75, 14.39], [1.54, 2.0, 14.93], [0.0, 4.98, 14.93], [-4.61, 6.22, 15.48], [0.0, 4.54, 16.93], [0.0, 2.8, 17.47], [1.54, 5.78, 17.47], [0.0, 1.05, 18.02], [1.54, 5.33, 19.47], [1.54, 3.59, 20.01], [0.0, 0.61, 20.01], [1.54, 1.84, 20.56], [-3.07, 6.12, 22.01], [0.0, 4.38, 22.55], [-4.61, 7.36, 22.55], [0.0, 2.63, 23.1], [-4.61, 6.93, 24.56], [1.54, 5.21, 25.18], [-0.0, 2.21, 25.1], [1.54, 3.43, 25.65], [-3.08, 7.71, 27.1], [-0.0, 11.89, 27.34], [1.53, 3.04, 27.6], [-0.0, 4.24, 28.02], [-0.0, 7.3, 6.85], [-0.0, 11.59, 7.51], [1.53, 8.48, 7.32], [-0.0, 9.79, 7.84], [1.54, 8.12, 9.29], [1.54, 6.34, 9.75], [-0.0, 9.35, 9.84], [-4.61, 4.62, 10.39], [0.0, 8.92, 11.85], [0.0, 7.17, 12.39], [1.54, 10.15, 12.39], [0.0, 11.39, 12.94], [1.54, 9.71, 14.39], [1.54, 7.97, 14.93], [0.0, 10.95, 14.93], [1.54, 6.22, 15.48], [0.0, 10.5, 16.93], [0.0, 8.76, 17.47], [-4.61, 5.78, 17.47], [0.0, 7.01, 18.02], [-4.61, 5.33, 19.47], [1.54, 9.55, 20.01], [0.0, 6.57, 20.01], [1.54, 7.8, 20.56], [3.07, 6.12, 22.01], [0.0, 10.34, 22.55], [1.54, 7.36, 22.55], [0.0, 8.59, 23.1], [1.54, 6.94, 24.56], [-4.61, 5.21, 25.19], [-0.0, 8.17, 25.11], [1.54, 9.39, 25.67], [3.07, 7.72, 27.1], [-0.0, 5.91, 27.35], [1.53, 8.99, 27.63], [-0.01, 10.22, 27.97], [3.07, 7.3, 6.85], [-3.08, 5.63, 7.51], [-1.54, 2.52, 7.32], [-3.08, 3.83, 7.84], [-1.54, 2.16, 9.29], [4.61, 6.34, 9.75], [-3.07, 3.39, 9.84], [-1.54, 4.62, 10.39], [3.07, 8.92, 11.85], [3.07, 7.17, 12.39], [-1.54, 4.19, 12.39], [-3.07, 5.43, 12.94], [-1.54, 3.75, 14.39], [-1.54, 2.0, 14.93], [-3.07, 4.98, 14.93], [4.61, 6.22, 15.48], [-3.07, 4.54, 16.93], [3.07, 8.76, 17.47], [-1.54, 5.78, 17.47], [3.07, 7.01, 18.02], [-1.54, 5.33, 19.47], [-1.54, 3.59, 20.01], [3.07, 6.57, 20.01], [-1.54, 1.84, 20.56], [-0.0, 0.16, 22.01], [-3.07, 4.38, 22.55], [4.61, 7.36, 22.55], [3.07, 8.59, 23.1], [4.61, 6.93, 24.56], [-1.54, 5.21, 25.18], [3.07, 8.17, 25.1], [-1.54, 3.43, 25.65], [-0.0, 1.76, 27.09], [3.09, 5.92, 27.36], [-1.54, 3.04, 27.6], [-3.08, 4.25, 28.01], [3.24, 7.49, 41.15], [3.92, 6.3, 41.15], [3.27, 7.51, 37.62], [2.59, 6.32, 37.62], [3.28, 7.47, 34.15], [3.95, 6.28, 34.19], [3.35, 7.41, 30.71], [2.67, 6.22, 30.65], [5.29, 6.3, 41.15], [-0.17, 11.07, 41.15], [5.31, 6.32, 37.62], [4.63, 5.12, 37.62], [5.32, 6.27, 34.28], [-0.14, 11.04, 34.16], [5.4, 6.21, 30.91], [4.72, 5.03, 30.76], [-4.95, 5.11, 41.15], [1.87, 9.87, 41.15], [-4.92, 5.12, 37.62], [0.54, 9.89, 37.62], [-4.91, 5.09, 34.16], [1.91, 9.85, 34.06], [-4.85, 5.03, 30.76], [0.62, 9.81, 30.56], [1.19, 6.3, 41.15], [1.87, 5.11, 41.15], [1.22, 6.32, 37.62], [0.54, 5.12, 37.62], [1.24, 6.28, 33.97], [1.91, 5.08, 34.09], [1.3, 6.22, 30.5], [0.62, 5.03, 30.68], [3.24, 5.11, 41.15], [3.92, 3.91, 41.15], [3.27, 5.12, 37.62], [2.59, 3.93, 37.62], [3.28, 5.08, 34.12], [3.96, 3.89, 34.07], [3.35, 5.03, 30.74], [2.67, 3.83, 30.73], [-0.85, 9.87, 41.15], [-0.17, 8.68, 41.15], [-0.83, 9.89, 37.62], [-1.51, 8.7, 37.62], [-0.82, 9.85, 34.02], [-0.14, 8.66, 33.89], [-0.75, 9.81, 30.56], [-1.44, 8.62, 30.36], [1.19, 8.68, 41.15], [1.87, 7.49, 41.15], [1.22, 8.7, 37.62], [0.54, 7.51, 37.62], [1.23, 8.67, 33.94], [1.91, 7.47, 33.98], [1.31, 8.61, 30.38], [0.62, 7.4, 30.31], [-0.85, 5.11, 41.15], [-0.17, 3.91, 41.15], [-0.83, 5.12, 37.62], [-1.51, 3.93, 37.62], [-0.82, 5.09, 34.07], [-0.14, 3.9, 34.21], [-0.75, 5.04, 30.67], [-1.42, 3.84, 30.84], [1.19, 3.91, 41.15], [1.87, 2.72, 41.15], [1.22, 3.93, 37.62], [0.54, 2.74, 37.62], [1.23, 3.89, 34.19], [1.92, 2.7, 34.22], [1.3, 3.84, 30.83], [0.62, 2.65, 30.93], [-2.9, 8.68, 41.15], [-2.22, 7.49, 41.15], [-2.88, 8.7, 37.62], [-3.56, 7.51, 37.62], [-2.86, 8.66, 34.08], [-2.19, 7.47, 33.99], [-2.8, 8.61, 30.58], [-3.48, 7.41, 30.69], [-0.85, 7.49, 41.15], [-0.17, 6.3, 41.15], [-0.83, 7.51, 37.62], [-1.51, 6.32, 37.62], [-0.82, 7.47, 33.87], [-0.13, 6.27, 33.93], [-0.75, 7.4, 30.3], [-1.43, 6.22, 30.48], [-0.85, 2.72, 41.15], [-0.17, 1.53, 41.15], [-0.83, 2.74, 37.62], [-1.51, 1.55, 37.62], [-0.82, 2.7, 34.3], [-0.13, 1.51, 34.34], [-0.75, 2.65, 30.94], [-1.43, 1.45, 30.92], [1.19, 1.53, 41.15], [-4.27, 6.3, 41.15], [1.22, 1.55, 37.62], [-5.61, 6.32, 37.62], [1.24, 1.51, 34.29], [-4.23, 6.28, 34.21], [1.31, 1.45, 30.89], [-5.52, 6.22, 30.91], [-2.9, 6.3, 41.15], [-2.22, 5.11, 41.15], [-2.88, 6.32, 37.62], [-3.56, 5.12, 37.62], [-2.86, 6.28, 34.08], [-2.19, 5.09, 34.1], [-2.8, 6.22, 30.63], [-3.47, 5.03, 30.73], [-2.9, 3.91, 41.15], [-2.22, 2.72, 41.15], [-2.88, 3.93, 37.62], [2.59, 8.7, 37.62], [-2.86, 3.89, 34.14], [-2.19, 2.7, 34.21], [-2.8, 3.84, 30.75], [2.68, 8.61, 30.6]], "relaxed_positions_A": [[-3.08, 7.3, 6.85], [3.07, 5.63, 7.51], [-1.54, 8.48, 7.32], [3.07, 3.83, 7.84], [-1.54, 8.12, 9.29], [-1.53, 6.34, 9.75], [3.07, 3.39, 9.84], [4.61, 4.62, 10.39], [-3.07, 8.92, 11.85], [-3.07, 7.17, 12.39], [-1.54, 10.15, 12.39], [3.07, 5.43, 12.94], [-1.54, 9.71, 14.39], [-1.54, 7.97, 14.93], [3.07, 4.98, 14.93], [-1.54, 6.22, 15.48], [3.07, 4.54, 16.93], [-3.07, 8.76, 17.47], [4.61, 5.78, 17.47], [-3.07, 7.01, 18.02], [4.61, 5.33, 19.47], [-1.54, 9.55, 20.01], [-3.07, 6.57, 20.01], [-1.54, 7.8, 20.56], [0.0, 6.12, 22.01], [3.07, 4.38, 22.55], [-1.54, 7.36, 22.55], [-3.07, 8.59, 23.1], [-1.54, 6.93, 24.55], [4.61, 5.2, 25.19], [-3.07, 8.16, 25.1], [-1.54, 9.38, 25.66], [-0.0, 7.7, 27.09], [-3.09, 5.91, 27.37], [-1.54, 8.99, 27.63], [3.07, 4.24, 28.0], [-0.0, 1.34, 6.85], [-0.0, 5.63, 7.51], [1.53, 2.52, 7.32], [-0.0, 3.83, 7.84], [1.54, 2.16, 9.29], [-4.61, 6.34, 9.75], [-0.0, 3.39, 9.84], [1.54, 4.62, 10.39], [0.0, 2.96, 11.85], [0.0, 1.21, 12.39], [1.54, 4.19, 12.39], [0.0, 5.43, 12.94], [1.54, 3.75, 14.39], [1.54, 2.0, 14.93], [0.0, 4.98, 14.93], [-4.61, 6.22, 15.48], [0.0, 4.54, 16.93], [0.0, 2.8, 17.47], [1.54, 5.78, 17.47], [0.0, 1.05, 18.02], [1.54, 5.33, 19.47], [1.54, 3.59, 20.01], [0.0, 0.61, 20.01], [1.54, 1.84, 20.56], [-3.07, 6.12, 22.01], [0.0, 4.38, 22.55], [-4.61, 7.36, 22.55], [0.0, 2.63, 23.1], [-4.61, 6.93, 24.55], [1.54, 5.21, 25.19], [-0.0, 2.2, 25.1], [1.54, 3.42, 25.64], [-3.08, 7.7, 27.09], [-0.0, 11.89, 27.34], [1.53, 3.04, 27.6], [-0.0, 4.23, 28.01], [-0.0, 7.3, 6.85], [-0.0, 11.59, 7.51], [1.53, 8.48, 7.32], [-0.0, 9.79, 7.84], [1.54, 8.12, 9.29], [1.54, 6.34, 9.75], [-0.0, 9.35, 9.84], [-4.61, 4.62, 10.39], [0.0, 8.92, 11.85], [0.0, 7.17, 12.39], [1.54, 10.15, 12.39], [0.0, 11.39, 12.94], [1.54, 9.71, 14.39], [1.54, 7.97, 14.93], [0.0, 10.95, 14.93], [1.54, 6.22, 15.48], [0.0, 10.5, 16.93], [0.0, 8.76, 17.47], [-4.61, 5.78, 17.47], [0.0, 7.01, 18.02], [-4.61, 5.33, 19.47], [1.54, 9.55, 20.01], [0.0, 6.57, 20.01], [1.54, 7.8, 20.56], [3.07, 6.12, 22.01], [0.0, 10.34, 22.55], [1.54, 7.36, 22.55], [0.0, 8.59, 23.1], [1.53, 6.93, 24.55], [-4.61, 5.2, 25.19], [-0.0, 8.16, 25.11], [1.54, 9.38, 25.66], [3.07, 7.71, 27.09], [-0.0, 5.91, 27.37], [1.53, 8.99, 27.62], [-0.0, 10.21, 27.96], [3.07, 7.3, 6.85], [-3.08, 5.63, 7.51], [-1.54, 2.52, 7.32], [-3.08, 3.83, 7.84], [-1.54, 2.16, 9.29], [4.61, 6.34, 9.75], [-3.07, 3.39, 9.84], [-1.54, 4.62, 10.39], [3.07, 8.92, 11.85], [3.07, 7.17, 12.39], [-1.54, 4.19, 12.39], [-3.07, 5.43, 12.94], [-1.54, 3.75, 14.39], [-1.54, 2.0, 14.93], [-3.07, 4.98, 14.93], [4.61, 6.22, 15.48], [-3.07, 4.54, 16.93], [3.07, 8.76, 17.47], [-1.54, 5.78, 17.47], [3.07, 7.01, 18.02], [-1.54, 5.33, 19.47], [-1.54, 3.59, 20.01], [3.07, 6.57, 20.01], [-1.54, 1.84, 20.56], [0.0, 0.16, 22.01], [-3.07, 4.38, 22.55], [4.61, 7.36, 22.55], [3.07, 8.59, 23.1], [4.61, 6.93, 24.55], [-1.54, 5.21, 25.2], [3.07, 8.16, 25.1], [-1.54, 3.42, 25.64], [-0.0, 1.76, 27.08], [3.08, 5.91, 27.37], [-1.54, 3.04, 27.6], [-3.07, 4.24, 28.01], [3.16, 7.43, 40.83], [3.84, 6.24, 40.83], [3.18, 7.45, 37.31], [2.5, 6.26, 37.31], [3.35, 7.45, 34.03], [4.03, 6.26, 34.06], [3.27, 7.42, 30.71], [2.58, 6.23, 30.64], [5.21, 6.24, 40.83], [-0.26, 11.01, 40.83], [5.23, 6.26, 37.31], [4.55, 5.07, 37.31], [5.4, 6.25, 34.11], [-0.06, 11.02, 34.02], [5.31, 6.22, 30.86], [4.63, 5.03, 30.71], [-5.03, 5.05, 40.83], [1.79, 9.82, 40.83], [-5.01, 5.07, 37.31], [0.46, 9.84, 37.31], [-4.83, 5.06, 34.02], [1.99, 9.83, 33.96], [-4.93, 5.03, 30.73], [0.54, 9.8, 30.53], [1.11, 6.24, 40.83], [1.79, 5.05, 40.83], [1.14, 6.26, 37.31], [0.46, 5.07, 37.31], [1.31, 6.26, 33.89], [1.99, 5.06, 33.98], [1.21, 6.22, 30.5], [0.54, 5.04, 30.68], [3.16, 5.05, 40.83], [3.84, 3.86, 40.83], [3.18, 5.07, 37.31], [2.5, 3.88, 37.31], [3.36, 5.06, 34.0], [4.03, 3.87, 33.94], [3.26, 5.03, 30.71], [2.59, 3.84, 30.73], [-0.94, 9.82, 40.83], [-0.26, 8.63, 40.83], [-0.91, 9.84, 37.31], [-1.59, 8.64, 37.31], [-0.74, 9.83, 33.9], [-0.06, 8.64, 33.81], [-0.84, 9.81, 30.5], [-1.52, 8.62, 30.32], [1.11, 8.63, 40.83], [1.79, 7.43, 40.83], [1.14, 8.64, 37.31], [0.46, 7.45, 37.31], [1.31, 8.64, 33.86], [1.99, 7.45, 33.9], [1.22, 8.61, 30.38], [0.54, 7.41, 30.3], [-0.94, 5.05, 40.83], [-0.26, 3.86, 40.83], [-0.91, 5.07, 37.31], [-1.59, 3.88, 37.31], [-0.74, 5.06, 33.98], [-0.06, 3.87, 34.09], [-0.84, 5.04, 30.68], [-1.51, 3.85, 30.83], [1.11, 3.86, 40.83], [1.79, 2.66, 40.83], [1.14, 3.88, 37.31], [0.46, 2.68, 37.31], [1.31, 3.87, 34.06], [1.99, 2.68, 34.07], [1.22, 3.85, 30.83], [0.54, 2.65, 30.92], [-2.99, 8.63, 40.83], [-2.31, 7.43, 40.83], [-2.96, 8.64, 37.31], [-3.64, 7.45, 37.31], [-2.79, 8.64, 33.95], [-2.11, 7.45, 33.89], [-2.89, 8.61, 30.57], [-3.56, 7.42, 30.68], [-0.94, 7.43, 40.83], [-0.26, 6.24, 40.83], [-0.91, 7.45, 37.31], [-1.59, 6.26, 37.31], [-0.74, 7.44, 33.8], [-0.06, 6.25, 33.86], [-0.84, 7.41, 30.28], [-1.51, 6.22, 30.48], [-0.94, 2.66, 40.83], [-0.26, 1.47, 40.83], [-0.91, 2.68, 37.31], [-1.59, 1.49, 37.31], [-0.74, 2.68, 34.15], [-0.06, 1.49, 34.17], [-0.84, 2.66, 30.93], [-1.51, 1.46, 30.89], [1.11, 1.47, 40.83], [-4.35, 6.24, 40.83], [1.14, 1.49, 37.31], [-5.69, 6.26, 37.31], [1.31, 1.48, 34.12], [-4.16, 6.25, 34.06], [1.22, 1.45, 30.88], [-5.61, 6.22, 30.86], [-2.99, 6.24, 40.83], [-2.31, 5.05, 40.83], [-2.96, 6.26, 37.31], [-3.64, 5.07, 37.31], [-2.79, 6.26, 33.97], [-2.11, 5.06, 33.99], [-2.88, 6.22, 30.62], [-3.56, 5.03, 30.73], [-2.99, 3.86, 40.83], [-2.31, 2.66, 40.83], [-2.96, 3.88, 37.31], [2.5, 8.64, 37.31], [-2.79, 3.87, 34.03], [-2.11, 2.68, 34.08], [-2.89, 3.84, 30.75], [2.59, 8.61, 30.62]], "largest_force_eV_per_A": 0.178}, "notes_on_the_results": {"warnings": ["C has few states at its Fermi level, which its faces, strain or doping can therefore move, and it's calculated without spin–orbit coupling. On this k-mesh its slab shows a gap of 0.26 eV, within which that level is unsure, and the standard errors allow half of it."]}, "run_times": ["structure search with the learned potential PET-MAD and D3 (264 atoms): 954 s on 16 vCPUs (Intel Xeon).", "r²SCAN+rVV10 potentials and edges of a bulk crystal in our DFT code (4 atoms): 7 s on 16 vCPUs (AMD EPYC).", "HSE06 band edges of a bulk crystal in our DFT code (4 atoms): 7 s on 16 vCPUs (AMD EPYC).", "r²SCAN+rVV10 relaxation of a slab in our DFT code, 4 runs (120 to 264 atoms): 103 to 1,209 s each on 16 vCPUs (AMD EPYC, Intel Xeon).", "r²SCAN+rVV10 single point of a slab in our DFT code (264 atoms): 352 s on 60 vCPUs (Intel Xeon).", "r²SCAN+rVV10 single point of a slab in our DFT code, 2 runs (120 to 144 atoms): 40 to 193 s each on 16 vCPUs (AMD EPYC, Intel Xeon)."]}